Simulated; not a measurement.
{"formula": "Sr2TaN3", "space_group": "Cmc2_1", "property": "effective masses", "method": {"name": "r²SCAN without spin–orbit coupling or phonons, as the bare bands' conductivity masses, averaged over each edge's carriers at 300 K", "program": "The DFT code and BoltzTraP2 26.3.1", "known_error": "We have no test on bands as narrow as its holes', whose masses depend strongly on the functional, and whose real carriers often hop as small polarons, while in our tests the electrons' masses of 12 semiconductors were 8% off HSE06's."}, "notes": ["A carrier's mass is the harmonic mean over directions.", "The distance to the next band is the least at one k-point, among the states within 0.1 eV of the edge.", "Coordinates of k are in the reciprocal axes of the conventional cell.", "The remaining notes are on the crystal's structure and ground state.", "The gap in r²SCAN is typically 20 to 30% too narrow, by our tests."], "values": {"electron_mass_mₑ": 0.56, "electron_masses_by_direction_mₑ": {"along b": 0.48, "along a": 0.59, "along c": 0.63}, "electron_density_of_states_mass_mₑ": 0.55, "effective_density_of_conduction_states_at_300_K_per_cm3": 1e+19, "conduction_bottom_at": "Γ", "distance_to_the_next_conduction_band_eV": 0.27, "hole_mass_mₑ": 4.2, "hole_masses_by_direction_mₑ": {"along c": 3.2, "along a": 3.7, "along b": 7.7}, "hole_density_of_states_mass_mₑ": 4.5, "effective_density_of_valence_states_at_300_K_per_cm3": 2.4e+20, "valence_top_at": "zone-boundary point k = (1, 0, 0)", "distance_to_the_next_valence_band_eV": 0.01}, "structure": {"cell": {"a": 11.783, "b": 6.869, "c": 5.579}, "sites": [["Sr", "8b", 0.1612, 0.1703, 0], ["Ta", "4a", 0, 0.345, 0.4732], ["N", "4a", 0, 0.3933, 0.1271], ["N", "8b", 0.1366, 0.198, 0.5318]], "relaxed_in": "r²SCAN", "starting_structure": "a guess, made by putting other elements into another crystal's structure, and relaxing or resizing it with learned potentials"}, "ground_state": {"method": "r²SCAN", "program": "dft", "energy_above_hull_meV_per_atom": 0, "magnetic_order": "none"}, "run_times": {"this_property": ["r²SCAN single point with band energies (12 atoms, 48 k-points, bands at 52 k-points): 23 s on 4 vCPUs (AMD EPYC).", "r²SCAN single point with band energies, 4 runs (12 atoms, 48 k-points): from 11 s (bands at 91 k-points) to 25 s (bands at 320 k-points) on 16 vCPUs (AMD EPYC), summing to 72 s.", "BoltzTraP2, band interpolation and Boltzmann transport (12 atoms, 5 bands, 280 irreducible k-points): 5 s on 4 vCPUs (Intel Xeon).", "Together these used 21 vCPU-minutes."]}}